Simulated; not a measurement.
{"material": "F-43m CdSe(100) on Fm-3m CoO(100)", "family": "junctions of semiconductors and insulators", "design": {"substrate": "CoO", "film": "CdSe F-43m", "fit": 1}, "method": "One abrupt interface between two stoichiometric slabs in vacuum, at 0 K, with the film strained to the substrate. Indices are on the axes of each space group's standard setting. Each crystal was relaxed beforehand in r²SCAN+rVV10 in VASP. The learned potential PET-MAD ranked its faces and endings, and with D3 chose the arrangement, and but for magnetic metals and some other magnets set the film's thinning and inner displacements and each slab's far face, which DFT holds as they are. r²SCAN+rVV10 in our DFT code (PAW, 480 eV, dipole correction) relaxed up to 6 Å on each side of the interface, and the same atoms of each slab alone, for up to three pairs of endings. The values are those of the pair with the highest work of separation less the cost of its two cuts, which is the potential's less what the bare slabs gain in DFT. Band edges are those of the unstrained bulk crystals in HSE06, plus any spin–orbit shift from r²SCAN in VASP, lined up by the atoms' potentials in each slab's middle, and followed to the interface along any field there.", "check_against_measurements": {"summary": "The valence offsets were compared with published measurements on 103 pairs, whatever face was measured, and the conduction offsets on 40, many of them derived from measured gaps. They were 0.91 and 0.93 eV off (root mean square). Half of the valence offsets were within 0.38 eV, but 19 missed by over 1 eV, and the worst by 3.9 eV. Sorted afterwards, those with a face that is said to be made neutral by a partly filled plane, or with a warning of a field, did no better than predicting no change, and those with a gap of over 6 eV were about 1.2 eV off. The work and the dipole are unchecked. About a fifth of the library was added after this comparison: most of its magnets, ordered alloys and semimetals, every crystal of over 24 atoms, and those with Pr, Nd or a noble gas.", "properties": {"valence offset": {"bar": "missed, with a mean error in a change of 0.92 eV, against a bar of 0.35 and 1.76 for predicting no change", "least_change_taken_as_resolved": "0.95 eV"}, "conduction offset": {"bar": "missed, with a mean error in a change of 0.70 eV, against a bar of 0.35 and 1.42 for predicting no change", "least_change_taken_as_resolved": "0.95 eV"}}}, "known_limit": "Our DFT code often warns that a k-mesh, which is shifted off Γ, lacks the crystal's symmetry. For 107 bulk crystals with that warning, the HSE06 gaps were within 0.1 eV of VASP's. Its effect on the slabs is untested.", "warnings": ["HSE06 can miss a magnet's gap by over 1 eV. It makes those of iron(III)'s and chromium(III)'s oxides too wide, and those of manganese(II)'s compounds too narrow.", "Nothing tests how far the two crystals would react in time, or whether this interface could be grown. Other faces, endings or oxygen contents can give very different values."], "caution": "Some of these results are doubtful; see the notes after them.", "substrate": {"formula": "CoO", "space_group": "Fm-3m", "lattice_lengths_A": [4.215, 4.215, 4.215], "face": "(100)", "cells_in_the_ending": 1, "outer_planes_before_relaxing": "Co₂O₂, Co₂O₂ at 2.1 Å", "on_the_relaxed_bare_face": "each element's outermost atom lies at a depth of 0.0 Å for O and 0.0 Å for Co", "space_group_note": "The group is that without the spins. The cell was relaxed in a magnetic order of lower symmetry.", "hse06_gap_eV": 3.61, "r2scan_rvv10_gap_without_spin_orbit_coupling_eV": 0.82, "spin_orbit_coupling_included": false, "bare_ionisation_energy_eV": 5.26, "bare_electron_affinity_eV": 1.65}, "film": {"formula": "CdSe", "space_group": "F-43m", "lattice_lengths_A": [6.111, 6.111, 6.111], "face": "(100)", "cells_in_the_ending": 2, "outer_planes_before_relaxing": "Cd, Se₂ at 1.5 Å", "on_the_relaxed_bare_face": "each element's outermost atom lies at a depth of 0.0 Å for Cd and 0.1 Å for Se", "note": "The lattice lengths are the unstrained crystal's, and the bare levels the strained film's.", "hse06_gap_eV": 1.39, "r2scan_rvv10_gap_without_spin_orbit_coupling_eV": 1.01, "spin_orbit_coupling_included": true, "bare_ionisation_energy_eV": 5.73, "bare_electron_affinity_eV": 4.34}, "fit": "2 cells of CdSe(100) on 2 of CoO(100), with [001] along [01-1], in 35.5 Å² and 120 atoms; the film is strained by −2.4% and −2.5% in the plane and +3.6% along its normal", "values": {"valence_offset_eV": -0.16, "conduction_offset_eV": -2.38, "work_of_separation_J_per_m2": 0.82, "shortest_distance_across_A": 2.31, "interface_dipole_eV": 0.31, "alignment": "staggered (type II), with the lower conduction edge in CdSe and the higher valence edge in CoO"}, "standard_errors": {"valence_offset_eV": 0.2, "conduction_offset_eV": 0.2, "interface_dipole_eV": 0.2}, "definitions": {"valence_offset_eV": "The film's valence edge less the substrate's.", "conduction_offset_eV": "The film's conduction edge less the substrate's.", "work_of_separation_J_per_m2": "The energy to part the interface into two relaxed slabs, with the film still strained.", "shortest_distance_across_A": "The shortest distance between an atom of the substrate and one of the film.", "interface_dipole_eV": "How far joining raises the film's levels against the substrate's, from where a common vacuum level puts them.", "standard_errors": "Rough allowances for tied endings, a field in a slab, charge in r²SCAN's bands or a semimetal's gap on the k-mesh. They aren't statistical, and leave out the method's own error."}, "search": ["the learned potential PET-MAD, with D3's dispersion, relaxed 32 placings of 2 pairs of endings, and has a work of separation of 0.75 J/m² for this one", "CoO ends, before relaxing and in one cell of its face, in Co₂O₂, Co₂O₂ at 2.1 Å", "CdSe(100) is made neutral by a partly filled outer plane, and ends, before relaxing and in 2 cells of its face, in Cd, Se₂ at 1.5 Å", "the potential has no spin, and was given Mg in place of Co"], "other_endings": ["in the same DFT with CdSe ending in Se, Cd₂ at 1.5 Å, which ranks 0.69 J/m² behind: valence offset −0.28 eV, conduction offset −2.50 eV, dipole +1.57 eV and work of separation 0.42 J/m², with a bare ionisation energy of 7.11 eV for CdSe and Se–Co nearest across (its joined cell's furthest atom, of Se, moved 0.59 Å; less sure, for charge in r²SCAN's own bands)"], "bonding": "shortest distance across 2.31 Å (Cd–O, the film's atom first); contacts within 1.17 times their covalent radii and 0.7 Å of both atoms' shortest: Cd–O 2.8 per nm² at 2.31 Å, Se–Co 5.6 per nm² at 2.77–2.79 Å", "magnetism": ["bulk CoO is antiferromagnetic, with 2.6 µB on Co, which came lowest from 3 collinear starts in VASP's r²SCAN before it was relaxed; longer and non-collinear orders weren't tried, and the real crystal's may differ", "in our DFT code's spheres, which differ from VASP's, its magnetic atoms nearest the interface have 2.4 to 2.5 µB on Co, against 2.5 µB on Co at the bare face; inside the slab they have 2.5 µB on Co", "CoO's cells are counted as magnetic ones, and its slab's moments needn't cancel", "with spins started as in the bulk, the joined cell has 0.0 µB, and its parts 0.0"], "moments_of_the_structures_atoms_bohr_magnetons": [2.48, 0.04, -2.48, -0.04, 2.5, -0.02, -2.5, 0.02, 2.48, 0.0, -2.48, -0.0, 2.49, -0.0, -2.49, 0.0, 2.5, 0.0, -2.5, -0.0, 2.5, -0.0, -2.5, 0.0, 2.5, -0.0, -2.5, 0.0, 2.5, -0.0, -2.5, -0.0, 2.5, -0.0, -2.49, -0.0, 2.5, 0.03, -2.48, 0.01, 2.48, -0.05, -2.45, 0.05, 2.48, 0.04, -2.48, -0.04, 2.5, -0.02, -2.5, 0.02, 2.48, 0.0, -2.48, -0.0, 2.49, -0.0, -2.49, 0.0, 2.5, 0.0, -2.5, -0.0, 2.5, -0.0, -2.5, 0.0, 2.5, -0.0, -2.5, 0.0, 2.5, 0.0, -2.5, 0.0, 2.49, -0.0, -2.5, 0.0, 2.49, -0.0, -2.49, -0.03, 2.44, -0.05, -2.48, 0.02, -0.0, -0.0, 0.0, -0.0, 0.0, 0.0, -0.0, 0.0, -0.0, -0.0, -0.0, -0.0, 0.0, -0.0, 0.0, -0.0, -0.0, -0.0, -0.0, -0.0, -0.0, -0.0, 0.0, 0.0, -0.0, 0.0, -0.0, -0.0, 0.0, -0.01, 0.02, 0.0], "structure": {"cell_A": [[0.0, 5.957, 0.0], [-5.965, 0.0, 0.0], [0.0, 0.0, 60.48]], "symbols": "Co O Co O Co O Co O Co O Co O Co O Co O Co O Co O Co O Co O Co O Co O Co O Co O Co O Co O Co O Co O Co O Co O Co O Co O Co O Co O Co O Co O Co O Co O Co O Co O Co O Co O Co O Co O Co O Co O Co O Co O Co O Co O Co O Co O Cd Se Se Cd Cd Se Se Cd Cd Se Se Cd Cd Se Se Cd Cd Se Se Cd Cd Se Se Cd Cd Se Se Cd Cd Se Se Cd", "substrate_atoms": 88, "positions_from_the_learned_potential_A": [[-0.0, 2.95, 7.13], [-1.49, 4.44, 7.11], [-0.0, 5.93, 7.13], [-1.49, 1.46, 7.11], [-1.49, 4.44, 9.21], [-0.0, 5.93, 9.23], [-1.49, 1.46, 9.21], [-0.0, 2.95, 9.23], [-0.0, 5.93, 11.3], [-1.49, 1.46, 11.31], [-0.0, 2.95, 11.3], [-1.49, 4.44, 11.31], [-1.49, 1.46, 13.39], [-0.0, 2.95, 13.39], [-1.49, 4.44, 13.39], [-0.0, 5.93, 13.39], [-0.0, 2.96, 15.5], [-1.49, 4.45, 15.5], [-0.0, 5.93, 15.5], [-1.49, 1.47, 15.5], [-1.49, 4.45, 17.6], [-0.0, 5.94, 17.6], [-1.49, 1.47, 17.6], [-0.0, 2.96, 17.6], [0.0, 5.94, 19.71], [-1.49, 1.47, 19.71], [-0.0, 2.96, 19.71], [-1.49, 4.45, 19.71], [-1.49, 1.48, 21.82], [-0.0, 2.97, 21.82], [-1.49, 4.46, 21.82], [0.0, 5.95, 21.82], [-5.96, 2.97, 23.92], [-1.49, 4.46, 23.89], [-5.96, 5.94, 23.91], [-1.49, 1.48, 23.89], [-1.49, 4.46, 26.0], [-5.95, 5.94, 25.97], [-1.49, 1.48, 25.98], [-5.95, 2.98, 25.98], [-2.95, 0.02, 28.16], [-1.49, 1.48, 28.01], [-2.95, 2.94, 28.04], [-1.49, 4.46, 28.06], [-2.99, 2.95, 7.13], [-4.48, 4.44, 7.11], [-2.99, 5.93, 7.13], [-4.48, 1.46, 7.11], [-4.48, 4.44, 9.21], [-2.98, 5.93, 9.23], [-4.48, 1.46, 9.21], [-2.98, 2.95, 9.23], [-2.98, 5.93, 11.3], [-4.47, 1.46, 11.31], [-2.98, 2.95, 11.3], [-4.47, 4.44, 11.31], [-4.47, 1.46, 13.39], [-2.98, 2.95, 13.39], [-4.47, 4.44, 13.39], [-2.98, 5.93, 13.39], [-2.98, 2.96, 15.5], [-4.47, 4.45, 15.5], [-2.98, 5.93, 15.5], [-4.47, 1.47, 15.5], [-4.47, 4.45, 17.6], [-2.98, 5.94, 17.6], [-4.47, 1.47, 17.6], [-2.98, 2.96, 17.6], [-2.98, 5.94, 19.71], [-4.47, 1.47, 19.71], [-2.98, 2.96, 19.71], [-4.47, 4.45, 19.71], [-4.47, 1.48, 21.82], [-2.98, 2.97, 21.82], [-4.47, 4.46, 21.82], [-2.98, 5.95, 21.82], [-2.98, 2.97, 23.91], [-4.47, 4.46, 23.89], [-2.98, 5.94, 23.92], [-4.47, 1.48, 23.89], [-4.47, 4.46, 26.01], [-2.99, 5.94, 25.98], [-4.47, 1.48, 26.01], [-2.99, 2.98, 25.97], [-0.03, 0.02, 28.04], [-4.47, 1.48, 28.06], [-0.03, 2.94, 28.16], [-4.47, 4.46, 28.19], [-1.5, 1.48, 53.37], [-3.22, 3.21, 53.22], [-5.73, 5.71, 53.22], [-4.47, 1.48, 51.61], [-1.49, 4.46, 51.6], [-0.01, 2.96, 50.01], [-2.98, 0.0, 50.01], [-1.49, 1.48, 48.44], [-4.47, 4.46, 48.44], [-2.98, 2.97, 46.85], [-5.96, 5.95, 46.85], [-4.47, 1.48, 45.27], [-1.49, 4.46, 45.27], [-5.96, 2.97, 43.69], [-2.98, 5.95, 43.69], [-1.49, 1.48, 42.11], [-4.47, 4.46, 42.11], [-2.98, 2.97, 40.52], [-5.96, 5.95, 40.52], [-4.47, 1.48, 38.94], [-1.49, 4.46, 38.94], [-5.96, 2.97, 37.36], [-2.98, 5.95, 37.36], [-1.49, 1.48, 35.78], [-4.47, 4.46, 35.78], [-3.0, 2.98, 34.19], [-5.96, 5.93, 34.19], [-4.48, 1.48, 32.63], [-1.49, 4.45, 32.62], [-0.24, 2.73, 31.02], [-2.74, 0.23, 31.02], [-4.47, 4.45, 30.62]], "relaxed_positions_A": [[-0.0, 2.95, 7.13], [-1.49, 4.44, 7.11], [-0.0, 5.93, 7.13], [-1.49, 1.46, 7.11], [-1.49, 4.44, 9.21], [-0.0, 5.93, 9.23], [-1.49, 1.46, 9.21], [-0.0, 2.95, 9.23], [-0.0, 5.93, 11.3], [-1.49, 1.46, 11.31], [-0.0, 2.95, 11.3], [-1.49, 4.44, 11.31], [-1.49, 1.46, 13.39], [0.0, 2.95, 13.39], [-1.49, 4.44, 13.39], [0.0, 5.93, 13.39], [0.0, 2.96, 15.5], [-1.49, 4.45, 15.5], [0.0, 5.93, 15.5], [-1.49, 1.47, 15.5], [-1.49, 4.45, 17.6], [0.0, 5.94, 17.6], [-1.49, 1.47, 17.6], [0.0, 2.96, 17.6], [0.0, 5.94, 19.71], [-1.49, 1.47, 19.71], [0.0, 2.96, 19.71], [-1.49, 4.45, 19.71], [-1.49, 1.48, 21.82], [0.0, 2.97, 21.82], [-1.49, 4.46, 21.82], [0.0, 5.95, 21.82], [-5.96, 2.97, 23.93], [-1.49, 4.46, 23.92], [-5.96, 5.94, 23.92], [-1.49, 1.48, 23.92], [-1.48, 4.45, 26.04], [-5.94, 5.92, 26.02], [-1.49, 1.48, 26.0], [-5.95, 2.97, 26.04], [-2.94, 0.03, 28.21], [-1.49, 1.49, 28.04], [-2.94, 2.97, 28.08], [-1.48, 4.47, 28.12], [-2.99, 2.95, 7.13], [-4.48, 4.44, 7.11], [-2.99, 5.93, 7.13], [-4.48, 1.46, 7.11], [-4.48, 4.44, 9.21], [-2.98, 5.93, 9.23], [-4.48, 1.46, 9.21], [-2.98, 2.95, 9.23], [-2.98, 5.93, 11.3], [-4.47, 1.46, 11.31], [-2.98, 2.95, 11.3], [-4.47, 4.44, 11.31], [-4.47, 1.46, 13.39], [-2.98, 2.95, 13.39], [-4.47, 4.44, 13.39], [-2.98, 5.93, 13.39], [-2.98, 2.96, 15.5], [-4.47, 4.45, 15.5], [-2.98, 5.93, 15.5], [-4.47, 1.47, 15.5], [-4.47, 4.45, 17.6], [-2.98, 5.94, 17.6], [-4.47, 1.47, 17.6], [-2.98, 2.96, 17.6], [-2.98, 5.94, 19.71], [-4.47, 1.47, 19.71], [-2.98, 2.96, 19.71], [-4.47, 4.45, 19.71], [-4.47, 1.48, 21.82], [-2.98, 2.97, 21.82], [-4.47, 4.46, 21.82], [-2.98, 5.95, 21.82], [-2.99, 2.97, 23.92], [-4.47, 4.45, 23.92], [-2.98, 5.94, 23.93], [-4.47, 1.47, 23.92], [-4.47, 4.45, 26.05], [-2.99, 5.93, 26.04], [-4.47, 1.47, 26.04], [-3.0, 2.97, 26.01], [-0.03, 0.04, 28.08], [-4.48, 1.48, 28.11], [-0.03, 2.93, 28.23], [-4.46, 4.45, 28.22], [-1.5, 1.49, 53.34], [-3.22, 3.21, 53.18], [-5.74, 5.72, 53.19], [-4.48, 1.48, 51.58], [-1.49, 4.47, 51.57], [-0.01, 2.97, 49.98], [-2.98, 0.01, 49.98], [-1.49, 1.49, 48.4], [-4.48, 4.46, 48.4], [-2.98, 2.97, 46.82], [-5.97, 5.95, 46.82], [-4.48, 1.49, 45.24], [-1.49, 4.46, 45.24], [-5.97, 2.97, 43.66], [-2.98, 5.95, 43.66], [-1.49, 1.49, 42.07], [-4.48, 4.46, 42.07], [-2.98, 2.97, 40.49], [-5.97, 5.95, 40.49], [-4.48, 1.49, 38.91], [-1.49, 4.46, 38.91], [-5.97, 2.97, 37.33], [-2.98, 5.95, 37.33], [-1.49, 1.49, 35.74], [-4.48, 4.46, 35.74], [-2.99, 2.99, 34.17], [-5.96, 5.94, 34.17], [-4.48, 1.49, 32.58], [-1.5, 4.47, 32.57], [-0.25, 2.73, 30.98], [-2.74, 0.25, 30.98], [-4.49, 4.48, 30.52]], "largest_force_eV_per_A": 0.067}, "notes_on_the_results": {"warnings": ["CdSe's bare levels, and so the dipole, are those of its partly filled plane, and may be far from a real surface's. So may the line-up, where the crystals hardly bond.", "In r²SCAN's narrower gaps the two crystals' bands overlap, so charge that passes between them may make the offsets too small.", "CoO's d shells can be filled in several ways of nearly equal energy, and no lower one was sought, in the bulk or in a slab. Its gap and the work are less sure for that.", "Alone, the slab of CdSe has rearranged, moving an atom of Cd by 1.4 Å, much as in the joined cell. Its bare levels are that slab's, and the work is measured against it."]}, "run_times": ["structure search with the learned potential PET-MAD and D3 (120 atoms): 243 s on 16 vCPUs (AMD EPYC).", "r²SCAN+rVV10 potentials and edges of a bulk crystal in our DFT code, 2 runs (2 to 4 atoms): 6 to 25 s each on 16 vCPUs (AMD EPYC, Intel Xeon).", "HSE06 band edges of a bulk crystal in our DFT code, 2 runs (2 to 4 atoms): 11 to 16 s each on 16 vCPUs (Intel Xeon).", "r²SCAN+rVV10 relaxation of a slab in our DFT code, 2 runs (120 atoms): 2,101 to 2,729 s each on 60 vCPUs (Intel Xeon).", "r²SCAN+rVV10 single point of a slab in our DFT code, 2 runs (120 atoms): 409 to 646 s each on 60 vCPUs (Intel Xeon).", "r²SCAN+rVV10 relaxation of a slab in our DFT code, 3 runs (32 to 88 atoms): 53 to 1,185 s each on 16 vCPUs (Intel Xeon).", "r²SCAN+rVV10 single point of a slab in our DFT code, 3 runs (32 to 88 atoms): 45 to 306 s each on 16 vCPUs (Intel Xeon)."]}